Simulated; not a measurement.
{"series": "Local modes of Si_Ge–v_O in rutile GeO₂, by charge", "what_changes": "the charge", "about": "These values are gathered from the members' own records, and the series may have further members that aren't given here. A pair of members is compared in the methods that have both. The methods disagree on it if two put it in opposite orders, each by more than any stated margin, and it's otherwise too close to tell if one is within that margin. Signs are counted likewise. A percentage is null where the mean size is within the margin. Agreement between methods doesn't show that they're right.", "quantities": [{"quantity": "the harmonic wavenumber of the highest local vibrational mode of the defect's light atoms and their neighbours, in cm⁻¹", "methods_and_checks": ["Plane-wave PAW DFT in VASP, by finite displacements, in cells of 64 to 224 sites. Each method relaxes the defect itself, on one fixed lattice. A mode counts as local only outside the host's phonon bands, so a defect with none may still vibrate faster than one whose mode lies in a gap between them. Another method's value is for the mode that is highest in r²SCAN, though it may not be that method's own highest. It's r²SCAN's value times their ratio, which may be from a smaller cell or fewer k-points. A small v is a vacancy. For modes of heavier atoms, r²SCAN passed a check against 45 measured lines in semiconductors, with none in an oxide. It found no mode for one. Its harmonic values of the rest were 2.0% off on average and 9% at worst, and its changes between defects in one host were 8% off, with the right sign in 269 of the 270 that were over 3%. HSE06 was about 2% off, and PBEsol and RPBE 3 to 4% too low."], "members": [{"member": "0", "note": "In r²SCAN it lies 8% above the host's phonon bands. The light atom with the largest share is Si (11%), which is nearest to O at 1.67 Å and O at 1.76 Å.", "r²SCAN": 929.0, "HSE06": 930.0, "PBEsol": 900.0, "RPBE": 909.0}, {"member": "+2", "note": "In r²SCAN it lies 11% above the host's phonon bands. The light atom with the largest share is Si (14%), which is nearest to O at 1.66 Å and O at 1.76 Å.", "r²SCAN": 955.0, "HSE06": 957.0, "PBEsol": 930.0, "RPBE": 936.0}], "agreement": {"margin": 10.0, "all methods": {"on_each_member's_sign": {"agree": 2, "disagree": 0}, "on_each_pair's_order": {"agree": 1, "disagree": 0}}, "HSE06 against r²SCAN": {"on_each_member's_sign": {"agree": 2, "disagree": 0}, "on_each_pair's_order": {"agree": 1, "disagree": 0}, "mean_difference": 1.5, "mean_absolute_difference_as_percent_of_the_mean_size": 0.2, "mean_absolute_difference_in_changes_between_members_as_percent_of_their_mean_size": 3.8}, "PBEsol against r²SCAN": {"on_each_member's_sign": {"agree": 2, "disagree": 0}, "on_each_pair's_order": {"agree": 1, "disagree": 0}, "mean_difference": -27.0, "mean_absolute_difference_as_percent_of_the_mean_size": 2.9, "mean_absolute_difference_in_changes_between_members_as_percent_of_their_mean_size": 15.4}, "RPBE against r²SCAN": {"on_each_member's_sign": {"agree": 2, "disagree": 0}, "on_each_pair's_order": {"agree": 1, "disagree": 0}, "mean_difference": -19.5, "mean_absolute_difference_as_percent_of_the_mean_size": 2.1, "mean_absolute_difference_in_changes_between_members_as_percent_of_their_mean_size": 3.8}}}]}